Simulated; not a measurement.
{"material": "P-6m2 ZrTe(10-11) on C2/c Nb₂O₅(100)", "family": "metals on semiconductors and insulators", "design": {"substrate": "Nb2O5", "film": "ZrTe", "fit": 1}, "method": "One abrupt interface between two stoichiometric slabs in vacuum, at 0 K, with the film strained to the substrate. Indices are on the axes of each space group's standard setting. Each crystal was relaxed beforehand in r²SCAN+rVV10 in VASP. The learned potential PET-MAD ranked its faces and endings, and with D3 chose the arrangement, and but for magnetic metals and some other magnets set the film's thinning and inner displacements and each slab's far face, which DFT holds as they are. r²SCAN+rVV10 in our DFT code (PAW, 480 eV, dipole correction) relaxed up to 6 Å on each side of the interface, and the same atoms of each slab alone, for up to three pairs of endings. The values are those of the pair with the highest work of separation less the cost of its two cuts, which is the potential's less what the bare slabs gain in DFT. Band edges are those of the unstrained bulk crystals in HSE06, plus any spin–orbit shift from r²SCAN in VASP, lined up by the atoms' potentials in each slab's middle, and followed to the interface along any field there.", "check_against_measurements": {"summary": "The barriers were compared with published measurements on 249 pairs, whatever face was measured and with a pair's two barriers related by its measured gap, and were 0.45 eV off for electrons and 0.53 for holes (root mean square), with the largest misses on wide gaps. Their differences between two substrates under one metal beat predicting none, though for electrons only narrowly without the gaps of over 5 eV, but those between two metals on one substrate didn't: they were 0.44 eV off against 0.38, though 70% of those measured at 0.2 eV or more had the right sign. The works were compared with those of 62 pairs, mostly from liquid drops on ceramics or glass and then raised by 28% (the median by which the solid metals' calculated surface energies exceed their liquids' measured surface tensions), and were 0.76 J/m² too high on average, most of all on nitrides, SiC and diamond, and their differences were worse than predicting none (1.04 against 0.54 J/m²). The dipole is unchecked. Where two metals' barriers were calculated to differ by 0.65 eV or more, the measured difference was typically a third of that, so a ranking of metals is the calculation's, and may not hold in real contacts. The 25 electron barriers that were calculated at 0.6 eV or less, with 1.5 eV or more for holes, were 0.5 eV too low on average. About a fifth of the library was added after this comparison: most of its magnets, ordered alloys and semimetals, every crystal of over 24 atoms, and those with Pr, Nd or a noble gas. Eleven electron barriers with those metals, seven of them Cr's, were then 0.77 eV off, or 0.43 without Cr on BN, which was 2.2 eV too low. Three more were stopped unfinished.", "properties": {"electron barrier": {"bar": "missed, with an error in a change of substrate of 0.63 eV, against a bar of 0.40 and 1.31 for predicting no change", "least_change_taken_as_resolved": "0.65 eV"}, "hole barrier": {"bar": "missed, with an error in a change of substrate of 0.80 eV, against a bar of 0.40 and 1.71 for predicting no change", "least_change_taken_as_resolved": "0.8 eV"}}, "failed": {"a barrier's change between two metals on one substrate": "an error of 0.44 eV, against a bar of 0.40 and 0.38 for predicting no change", "work of separation": "an error in a change of 1.04 J/m², against a bar of 0.45 and 0.54 for predicting no change"}}, "known_limit": "Against measurements of liquid metals on crystals with a gap, this method's works of separation did worse than predicting no change. They are those of ideal, clean faces, and can be many times the measured ones, above all on diamond, SiC and nitrides. Our DFT code often warns that a k-mesh, which is shifted off Γ, lacks the crystal's symmetry. For 107 bulk crystals with that warning, the HSE06 gaps were within 0.1 eV of VASP's. Its effect on the slabs is untested.", "warnings": ["Nothing tests how far the two crystals would react in time, or whether this interface could be grown. Other faces, endings or oxygen contents can give very different values."], "caution": "Some of these results are doubtful; see the notes after them.", "substrate": {"formula": "Nb2O5", "space_group": "C2/c", "lattice_lengths_A": [12.77, 4.868, 5.545], "face": "(100)", "cells_in_the_ending": 1, "outer_planes_before_relaxing": "O₂, Nb₂ at 0.8 Å, O₂ at 1.2 Å, O₂ at 2.5 Å", "on_the_relaxed_bare_face": "each element's outermost atom lies at a depth of 0.0 Å for O and 0.8 Å for Nb", "hse06_gap_eV": 4.11, "r2scan_rvv10_gap_without_spin_orbit_coupling_eV": 3.09, "spin_orbit_coupling_included": true, "bare_ionisation_energy_eV": 8.87, "bare_electron_affinity_eV": 4.76}, "film": {"formula": "ZrTe", "space_group": "P-6m2", "lattice_lengths_A": [3.785, 3.785, 3.873], "face": "(10-11)", "cells_in_the_ending": 1, "outer_planes_before_relaxing": "Zr, Te at 0.4 Å, Zr at 2.5 Å, Te at 2.9 Å", "on_the_relaxed_bare_face": "each element's outermost atom lies at a depth of 0.0 Å for Te and 0.3 Å for Zr", "note": "The lattice lengths are the unstrained crystal's, and the bare levels the strained film's.", "bare_work_function_eV": 3.27}, "fit": "3 cells of ZrTe(10-11) on 2 of Nb₂O₅(100), with [01-1-1] along [011], in 54.0 Å² and 114 atoms; the film is strained by −2.4% and −4.1% in the plane and +1.4% along its normal", "values": {"electron_barrier_eV": 0.24, "hole_barrier_eV": 3.86, "work_of_separation_J_per_m2": 2.3, "shortest_distance_across_A": 2.02, "interface_dipole_eV": -1.74}, "standard_errors": {"electron_barrier_eV": 0.2, "hole_barrier_eV": 0.2, "interface_dipole_eV": 0.2}, "definitions": {"electron_barrier_eV": "The substrate's conduction edge less the Fermi level.", "hole_barrier_eV": "The Fermi level less the substrate's valence edge.", "work_of_separation_J_per_m2": "The energy to part the interface into two relaxed slabs, with the film still strained.", "shortest_distance_across_A": "The shortest distance between an atom of the substrate and one of the film.", "interface_dipole_eV": "How far joining raises the film's levels against the substrate's, from where a common vacuum level puts them.", "standard_errors": "Rough allowances for tied endings, a field in a slab, charge in r²SCAN's bands or a semimetal's gap on the k-mesh. They aren't statistical, and leave out the method's own error."}, "search": ["the learned potential PET-MAD, with D3's dispersion, relaxed 32 placings, and has a work of separation of 2.31 J/m² for this one", "Nb₂O₅ ends, before relaxing and in one cell of its face, in O₂, Nb₂ at 0.8 Å, O₂ at 1.2 Å, O₂ at 2.5 Å", "ZrTe ends, before relaxing and in one cell of its face, in Zr, Te at 0.4 Å, Zr at 2.5 Å, Te at 2.9 Å"], "other_endings": [], "bonding": "shortest distance across 2.02 Å (Zr–O, the film's atom first); contacts within 1.17 times their covalent radii and 0.7 Å of both atoms' shortest: Zr–O 9.3 per nm² at 2.02–2.28 Å, Te–Nb 1.9 per nm² at 3.47 Å", "structure": {"cell_A": [[4.868, 5.545, 0.0], [-4.868, 5.545, 0.0], [0.0, 0.0, 43.2]], "symbols": "O O Nb Nb O O O O O O Nb Nb O O O O Nb Nb O O O O O O Nb Nb O O O O Nb Nb O O O O O O Nb Nb O O O O Nb Nb O O O O O O Nb Nb O O O O Nb Nb O O O O O O Nb Nb O O O O Nb Nb O O O O O O Nb Nb O O Te Zr Te Zr Te Zr Te Zr Te Zr Te Zr Te Zr Te Zr Te Zr Te Zr Te Zr Te Zr Te Zr Te Zr Te Zr", "substrate_atoms": 84, "positions_from_the_learned_potential_A": [[0.14, 5.12, 6.52], [-0.14, 7.89, 6.51], [1.08, 3.54, 7.31], [-1.09, 6.31, 7.31], [-2.54, 7.67, 7.3], [2.54, 4.9, 7.3], [-0.51, 6.41, 9.1], [0.51, 3.64, 9.11], [-2.15, 8.32, 10.44], [2.15, 5.55, 10.44], [-1.18, 6.86, 10.84], [1.18, 4.09, 10.84], [-0.35, 10.52, 11.65], [0.35, 2.2, 11.65], [-2.08, 6.69, 12.74], [2.08, 3.91, 12.74], [3.61, 4.81, 13.56], [1.26, 2.03, 13.56], [-0.28, 8.89, 13.94], [0.28, 0.57, 13.94], [1.95, 2.5, 15.28], [2.92, 5.27, 15.28], [0.28, 4.43, 16.62], [-0.28, 7.2, 16.62], [1.26, 2.97, 17.0], [-1.26, 5.74, 17.0], [-2.79, 6.63, 17.81], [2.79, 3.86, 17.81], [0.33, 2.79, 18.93], [-0.35, 5.57, 18.93], [-3.65, 6.46, 19.65], [-1.17, 9.24, 19.74], [2.17, 5.02, 20.16], [-2.2, 7.8, 20.15], [-0.48, 9.57, 21.53], [0.38, 1.34, 21.42], [-2.3, 5.89, 23.01], [2.17, 3.04, 23.13], [3.5, 4.36, 23.18], [1.03, 1.45, 23.11], [-0.03, 8.2, 24.42], [0.1, 5.58, 24.07], [0.14, 10.67, 6.52], [-0.14, 2.35, 6.51], [1.08, 9.08, 7.31], [3.78, 6.31, 7.31], [2.33, 7.67, 7.3], [-2.33, 4.9, 7.3], [-0.51, 0.87, 9.1], [0.51, 9.19, 9.11], [-2.15, 2.78, 10.44], [-2.72, 5.55, 10.44], [3.68, 6.86, 10.84], [1.18, 9.64, 10.84], [-0.35, 4.97, 11.65], [0.35, 7.74, 11.65], [2.79, 6.69, 12.74], [-2.79, 3.91, 12.74], [-1.26, 4.81, 13.56], [1.26, 7.58, 13.56], [-0.28, 3.34, 13.94], [0.28, 6.12, 13.94], [1.95, 8.04, 15.28], [-1.95, 5.27, 15.28], [0.28, 9.97, 16.62], [-0.28, 1.66, 16.62], [1.26, 8.51, 17.0], [3.61, 5.74, 17.0], [2.08, 6.63, 17.81], [-2.08, 3.86, 17.81], [0.35, 8.34, 18.93], [4.52, 5.56, 18.94], [1.19, 6.45, 19.67], [-1.22, 3.67, 19.65], [-2.7, 5.01, 20.14], [2.69, 7.78, 20.15], [-0.46, 4.14, 21.45], [0.39, 6.93, 21.43], [2.55, 5.95, 22.99], [-2.66, 3.16, 23.01], [-1.16, 4.36, 23.11], [1.09, 7.19, 23.11], [-0.26, 2.75, 24.1], [-4.71, 5.53, 24.09], [0.76, 6.38, 36.69], [2.78, 4.53, 35.9], [3.7, 6.38, 33.95], [0.94, 6.38, 33.63], [1.65, 4.54, 31.45], [3.75, 6.38, 31.03], [-0.37, 10.07, 28.9], [1.72, 4.54, 28.48], [2.49, 6.33, 26.29], [-0.25, 9.94, 25.87], [0.76, 10.08, 36.69], [-2.08, 2.69, 35.9], [-1.16, 4.54, 33.95], [-3.93, 4.54, 33.63], [1.65, 8.23, 31.45], [-1.12, 4.53, 31.03], [-0.37, 2.69, 29.01], [1.75, 8.22, 28.45], [-2.37, 4.57, 26.31], [-0.33, 2.68, 26.14], [0.76, 2.69, 36.69], [-2.08, 6.38, 35.9], [-1.16, 8.23, 33.95], [0.94, 2.69, 33.63], [-3.22, 6.38, 31.45], [-1.12, 8.23, 31.03], [-0.37, 6.39, 28.92], [-3.14, 6.39, 28.49], [-2.48, 8.23, 26.36], [-0.28, 6.52, 25.94]], "relaxed_positions_A": [[0.14, 5.12, 6.52], [-0.14, 7.89, 6.51], [1.08, 3.54, 7.31], [-1.09, 6.31, 7.31], [-2.54, 7.67, 7.3], [2.54, 4.9, 7.3], [-0.51, 6.41, 9.1], [0.51, 3.64, 9.11], [-2.15, 8.32, 10.44], [2.15, 5.55, 10.44], [-1.18, 6.86, 10.84], [1.18, 4.09, 10.84], [-0.35, 10.52, 11.65], [0.35, 2.2, 11.65], [-2.08, 6.69, 12.74], [2.08, 3.91, 12.74], [3.61, 4.81, 13.56], [1.26, 2.03, 13.56], [-0.28, 8.89, 13.94], [0.28, 0.57, 13.94], [1.95, 2.5, 15.28], [2.92, 5.27, 15.28], [0.28, 4.43, 16.62], [-0.28, 7.2, 16.62], [1.26, 2.97, 17.0], [-1.26, 5.74, 17.0], [-2.79, 6.63, 17.81], [2.79, 3.86, 17.81], [0.34, 2.8, 18.9], [-0.35, 5.57, 18.9], [-3.66, 6.48, 19.67], [-1.16, 9.26, 19.76], [2.18, 5.05, 20.16], [-2.2, 7.81, 20.14], [-0.5, 9.59, 21.53], [0.38, 1.35, 21.42], [-2.31, 5.91, 23.01], [2.18, 3.07, 23.18], [3.49, 4.41, 23.21], [1.05, 1.47, 23.12], [-0.02, 8.26, 24.45], [0.05, 5.63, 24.1], [0.14, 10.67, 6.52], [-0.14, 2.35, 6.51], [1.08, 9.08, 7.31], [3.78, 6.31, 7.31], [2.33, 7.67, 7.3], [-2.33, 4.9, 7.3], [-0.51, 0.87, 9.1], [0.51, 9.19, 9.11], [-2.15, 2.78, 10.44], [-2.72, 5.55, 10.44], [3.68, 6.86, 10.84], [1.18, 9.64, 10.84], [-0.35, 4.97, 11.65], [0.35, 7.74, 11.65], [2.79, 6.69, 12.74], [-2.79, 3.91, 12.74], [-1.26, 4.81, 13.56], [1.26, 7.58, 13.56], [-0.28, 3.34, 13.94], [0.28, 6.12, 13.94], [1.95, 8.04, 15.28], [-1.95, 5.27, 15.28], [0.28, 9.97, 16.62], [-0.28, 1.66, 16.62], [1.26, 8.51, 17.0], [3.61, 5.74, 17.0], [2.08, 6.63, 17.81], [-2.08, 3.86, 17.81], [0.36, 8.35, 18.9], [4.53, 5.57, 18.92], [1.18, 6.49, 19.7], [-1.19, 3.7, 19.67], [-2.69, 5.03, 20.14], [2.69, 7.81, 20.14], [-0.42, 4.15, 21.44], [0.39, 6.94, 21.44], [2.51, 5.98, 23.01], [-2.66, 3.2, 23.02], [-1.15, 4.38, 23.1], [1.08, 7.24, 23.14], [-0.27, 2.79, 24.11], [-4.74, 5.56, 24.12], [0.79, 6.4, 36.73], [2.82, 4.55, 35.94], [3.74, 6.4, 33.99], [0.97, 6.4, 33.67], [1.68, 4.55, 31.49], [3.78, 6.4, 31.07], [-0.37, 10.09, 28.95], [1.73, 4.56, 28.52], [2.47, 6.35, 26.36], [-0.25, 9.97, 25.93], [0.79, 10.1, 36.73], [-2.05, 2.7, 35.94], [-1.13, 4.55, 33.99], [-3.9, 4.55, 33.67], [1.68, 8.25, 31.49], [-1.09, 4.55, 31.07], [-0.36, 2.7, 29.03], [1.76, 8.24, 28.5], [-2.35, 4.59, 26.36], [-0.32, 2.67, 26.13], [0.79, 2.7, 36.73], [-2.05, 6.4, 35.94], [-1.13, 8.25, 33.99], [0.97, 2.7, 33.67], [-3.19, 6.4, 31.49], [-1.09, 8.25, 31.07], [-0.36, 6.41, 28.96], [-3.13, 6.4, 28.53], [-2.48, 8.26, 26.42], [-0.28, 6.56, 25.94]], "largest_force_eV_per_A": 0.05}, "notes_on_the_results": {"warnings": ["Alone, the slab of Nb₂O₅ has states deep in its gap, as a face that isn't fully reconstructed does. Its bare levels, the dipole and the work may therefore be far from a real surface's, and so may the line-up where the crystals hardly bond.", "The Fermi level has reached r²SCAN's own conduction band, whose carriers hold it back, so the barriers are less sure. The edges are read just behind the relaxed atoms."]}, "run_times": ["structure search with the learned potential PET-MAD and D3 (114 atoms): 198 s on 16 vCPUs (AMD EPYC).", "r²SCAN+rVV10 potentials and edges of a bulk crystal in our DFT code (14 atoms): 8 s on 16 vCPUs (Intel Xeon).", "HSE06 band edges of a bulk crystal in our DFT code (14 atoms): 19 s on 16 vCPUs (Intel Xeon).", "r²SCAN+rVV10 relaxation of a slab in our DFT code, 3 runs (30 to 114 atoms): 26 to 178 s each on 16 vCPUs (Intel Xeon).", "r²SCAN+rVV10 single point of a slab in our DFT code, 3 runs (30 to 114 atoms): 36 to 155 s each on 16 vCPUs (AMD EPYC, Intel Xeon)."]}